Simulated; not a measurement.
{"series": "On the (110) face of a rutile dioxide, Hhfac hands one hfac to a metal atom, while the rest of it bonds to an O atom", "what_changes": "the compound", "about": "These values are gathered from the members' own records, and the series may have further members that aren't given here. A pair of members is compared in the methods that have both. The methods disagree on it if two put it in opposite orders, each by more than any stated margin, and it's otherwise too close to tell if one is within that margin. Signs are counted likewise. A percentage is null where the mean size is within the margin. Agreement between methods doesn't show that they're right.", "quantities": [{"quantity": "the barrier from the lowest earlier minimum on the surface to the saddle, in eV", "methods_and_checks": ["A model of a step in thermal atomic layer etching. Materials and reagents are varied systematically, so this pair needn't be a known or workable etch. A star marks what is bound to the surface. Each gas is the one written molecule, though some would condense or form dimers, as those of Al and Ga do strongly. Plane-wave PAW DFT on slabs in the DFT code, with no zero-point terms. A learned potential proposed the structures, r²SCAN+rVV10 converged them, and any other method is a single point on those. This sort of step hasn't been checked against measurements on surfaces. RPBE has no dispersion term, so can put a state that dispersion binds, as it does a large adsorbed molecule, far too high. The methods' agreement is therefore also counted without it. A search with twice the effort and another seed led DFT to a highest saddle or a product over 0.1 eV lower in 8 of 28 repeated cases (by up to 1.19 eV), and to another sort of outcome in 3. On bare oxides alone, it found a lower one in 4 of 7."], "members": [{"member": "SnO₂", "note": "O* + Hhfac → O–H* + hfac*. hfac is hexafluoroacetylacetonate. H goes to a bridging O that isn't bonded to that Sn atom. Its own record lists a doubt.", "r²SCAN+rVV10": 0.21, "HSE06-D3(BJ)": 0.15, "rev-vdW-DF2": 0.22, "RPBE": 0.15, "ωB97M-V": 0.1}, {"member": "TiO₂", "note": "O* + Hhfac → O–H* + hfac*. hfac is hexafluoroacetylacetonate. H goes to a bridging O that isn't bonded to that Ti atom. Its own record lists a doubt.", "r²SCAN+rVV10": 0.22, "HSE06-D3(BJ)": 0.23, "rev-vdW-DF2": 0.19, "RPBE": -0.13, "ωB97M-V": 0.27}], "agreement": {"margin": 0.03, "all methods but RPBE": {"on_each_member's_sign": {"agree": 2, "disagree": 0}, "on_each_pair's_order": {"agree": 0, "disagree": 0, "too_close_to_tell": 1}}, "all methods": {"on_each_member's_sign": {"agree": 1, "disagree": 1}, "on_each_pair's_order": {"agree": 0, "disagree": 1}}, "HSE06-D3(BJ) against r²SCAN+rVV10": {"on_each_member's_sign": {"agree": 2, "disagree": 0}, "on_each_pair's_order": {"agree": 0, "disagree": 0, "too_close_to_tell": 1}, "mean_difference": -0.025, "mean_absolute_difference_as_percent_of_the_mean_size": 16.3, "mean_absolute_difference_in_changes_between_members_as_percent_of_their_mean_size": null}, "rev-vdW-DF2 against r²SCAN+rVV10": {"on_each_member's_sign": {"agree": 2, "disagree": 0}, "on_each_pair's_order": {"agree": 0, "disagree": 0, "too_close_to_tell": 1}, "mean_difference": -0.01, "mean_absolute_difference_as_percent_of_the_mean_size": 9.3, "mean_absolute_difference_in_changes_between_members_as_percent_of_their_mean_size": null}, "ωB97M-V against r²SCAN+rVV10": {"on_each_member's_sign": {"agree": 2, "disagree": 0}, "on_each_pair's_order": {"agree": 0, "disagree": 0, "too_close_to_tell": 1}, "mean_difference": -0.03, "mean_absolute_difference_as_percent_of_the_mean_size": 37.2, "mean_absolute_difference_in_changes_between_members_as_percent_of_their_mean_size": null}, "RPBE against r²SCAN+rVV10": {"on_each_member's_sign": {"agree": 1, "disagree": 1}, "on_each_pair's_order": {"agree": 0, "disagree": 0, "too_close_to_tell": 1}, "mean_difference": -0.205, "mean_absolute_difference_as_percent_of_the_mean_size": 95.3, "mean_absolute_difference_in_changes_between_members_as_percent_of_their_mean_size": null}}}, {"quantity": "the largest rise on the whole way from the reactants to the products, any desorption included, in eV", "methods_and_checks": ["A model of a step in thermal atomic layer etching. Materials and reagents are varied systematically, so this pair needn't be a known or workable etch. A star marks what is bound to the surface. Each gas is the one written molecule, though some would condense or form dimers, as those of Al and Ga do strongly. Plane-wave PAW DFT on slabs in the DFT code, with no zero-point terms. A learned potential proposed the structures, r²SCAN+rVV10 converged them, and any other method is a single point on those. This sort of step hasn't been checked against measurements on surfaces. RPBE has no dispersion term, so can put a state that dispersion binds, as it does a large adsorbed molecule, far too high. The methods' agreement is therefore also counted without it. A search with twice the effort and another seed led DFT to a highest saddle or a product over 0.1 eV lower in 8 of 28 repeated cases (by up to 1.19 eV), and to another sort of outcome in 3. On bare oxides alone, it found a lower one in 4 of 7."], "members": [{"member": "SnO₂", "note": "O* + Hhfac → O–H* + hfac*. hfac is hexafluoroacetylacetonate. H goes to a bridging O that isn't bonded to that Sn atom. Its own record lists a doubt.", "r²SCAN+rVV10": 0.21, "HSE06-D3(BJ)": 0.15, "rev-vdW-DF2": 0.22, "RPBE": 0.55, "ωB97M-V": 0.1}, {"member": "TiO₂", "note": "O* + Hhfac → O–H* + hfac*. hfac is hexafluoroacetylacetonate. H goes to a bridging O that isn't bonded to that Ti atom. Its own record lists a doubt.", "r²SCAN+rVV10": 0.22, "HSE06-D3(BJ)": 0.23, "rev-vdW-DF2": 0.19, "RPBE": 0.55, "ωB97M-V": 0.27}], "agreement": {"margin": 0.03, "all methods but RPBE": {"on_each_member's_sign": {"agree": 2, "disagree": 0}, "on_each_pair's_order": {"agree": 0, "disagree": 0, "too_close_to_tell": 1}}, "all methods": {"on_each_member's_sign": {"agree": 2, "disagree": 0}, "on_each_pair's_order": {"agree": 0, "disagree": 0, "too_close_to_tell": 1}}, "HSE06-D3(BJ) against r²SCAN+rVV10": {"on_each_member's_sign": {"agree": 2, "disagree": 0}, "on_each_pair's_order": {"agree": 0, "disagree": 0, "too_close_to_tell": 1}, "mean_difference": -0.025, "mean_absolute_difference_as_percent_of_the_mean_size": 16.3, "mean_absolute_difference_in_changes_between_members_as_percent_of_their_mean_size": null}, "rev-vdW-DF2 against r²SCAN+rVV10": {"on_each_member's_sign": {"agree": 2, "disagree": 0}, "on_each_pair's_order": {"agree": 0, "disagree": 0, "too_close_to_tell": 1}, "mean_difference": -0.01, "mean_absolute_difference_as_percent_of_the_mean_size": 9.3, "mean_absolute_difference_in_changes_between_members_as_percent_of_their_mean_size": null}, "ωB97M-V against r²SCAN+rVV10": {"on_each_member's_sign": {"agree": 2, "disagree": 0}, "on_each_pair's_order": {"agree": 0, "disagree": 0, "too_close_to_tell": 1}, "mean_difference": -0.03, "mean_absolute_difference_as_percent_of_the_mean_size": 37.2, "mean_absolute_difference_in_changes_between_members_as_percent_of_their_mean_size": null}, "RPBE against r²SCAN+rVV10": {"on_each_member's_sign": {"agree": 2, "disagree": 0}, "on_each_pair's_order": {"agree": 0, "disagree": 0, "too_close_to_tell": 1}, "mean_difference": 0.335, "mean_absolute_difference_as_percent_of_the_mean_size": 155.8, "mean_absolute_difference_in_changes_between_members_as_percent_of_their_mean_size": null}}}, {"quantity": "the saddle's energy from the gas, in eV", "methods_and_checks": ["A model of a step in thermal atomic layer etching. Materials and reagents are varied systematically, so this pair needn't be a known or workable etch. A star marks what is bound to the surface. Each gas is the one written molecule, though some would condense or form dimers, as those of Al and Ga do strongly. Plane-wave PAW DFT on slabs in the DFT code, with no zero-point terms. A learned potential proposed the structures, r²SCAN+rVV10 converged them, and any other method is a single point on those. This sort of step hasn't been checked against measurements on surfaces. RPBE has no dispersion term, so can put a state that dispersion binds, as it does a large adsorbed molecule, far too high. The methods' agreement is therefore also counted without it. A search with twice the effort and another seed led DFT to a highest saddle or a product over 0.1 eV lower in 8 of 28 repeated cases (by up to 1.19 eV), and to another sort of outcome in 3. On bare oxides alone, it found a lower one in 4 of 7."], "members": [{"member": "SnO₂", "note": "O* + Hhfac → O–H* + hfac*. hfac is hexafluoroacetylacetonate. H goes to a bridging O that isn't bonded to that Sn atom. Its own record lists a doubt.", "r²SCAN+rVV10": -1.54, "HSE06-D3(BJ)": -1.32, "rev-vdW-DF2": -1.02, "RPBE": 0.55, "ωB97M-V": -1.72}, {"member": "TiO₂", "note": "O* + Hhfac → O–H* + hfac*. hfac is hexafluoroacetylacetonate. H goes to a bridging O that isn't bonded to that Ti atom. Its own record lists a doubt.", "r²SCAN+rVV10": -1.11, "HSE06-D3(BJ)": -0.97, "rev-vdW-DF2": -0.79, "RPBE": 0.42, "ωB97M-V": -1.12}], "agreement": {"margin": 0.03, "all methods but RPBE": {"on_each_member's_sign": {"agree": 2, "disagree": 0}, "on_each_pair's_order": {"agree": 1, "disagree": 0}}, "all methods": {"on_each_member's_sign": {"agree": 0, "disagree": 2}, "on_each_pair's_order": {"agree": 0, "disagree": 1}}, "HSE06-D3(BJ) against r²SCAN+rVV10": {"on_each_member's_sign": {"agree": 2, "disagree": 0}, "on_each_pair's_order": {"agree": 1, "disagree": 0}, "mean_difference": 0.18, "mean_absolute_difference_as_percent_of_the_mean_size": 13.6, "mean_absolute_difference_in_changes_between_members_as_percent_of_their_mean_size": 18.6}, "rev-vdW-DF2 against r²SCAN+rVV10": {"on_each_member's_sign": {"agree": 2, "disagree": 0}, "on_each_pair's_order": {"agree": 1, "disagree": 0}, "mean_difference": 0.42, "mean_absolute_difference_as_percent_of_the_mean_size": 31.7, "mean_absolute_difference_in_changes_between_members_as_percent_of_their_mean_size": 46.5}, "ωB97M-V against r²SCAN+rVV10": {"on_each_member's_sign": {"agree": 2, "disagree": 0}, "on_each_pair's_order": {"agree": 1, "disagree": 0}, "mean_difference": -0.095, "mean_absolute_difference_as_percent_of_the_mean_size": 7.2, "mean_absolute_difference_in_changes_between_members_as_percent_of_their_mean_size": 39.5}, "RPBE against r²SCAN+rVV10": {"on_each_member's_sign": {"agree": 0, "disagree": 2}, "on_each_pair's_order": {"agree": 0, "disagree": 1}, "mean_difference": 1.81, "mean_absolute_difference_as_percent_of_the_mean_size": 136.6, "mean_absolute_difference_in_changes_between_members_as_percent_of_their_mean_size": 130.2}}}, {"quantity": "the adsorption energy, in eV", "methods_and_checks": ["A model of a step in thermal atomic layer etching. Materials and reagents are varied systematically, so this pair needn't be a known or workable etch. A star marks what is bound to the surface. Each gas is the one written molecule, though some would condense or form dimers, as those of Al and Ga do strongly. Plane-wave PAW DFT on slabs in the DFT code, with no zero-point terms. A learned potential proposed the structures, r²SCAN+rVV10 converged them, and any other method is a single point on those. This sort of step hasn't been checked against measurements on surfaces. RPBE has no dispersion term, so can put a state that dispersion binds, as it does a large adsorbed molecule, far too high. The methods' agreement is therefore also counted without it. A search with twice the effort and another seed led DFT to a highest saddle or a product over 0.1 eV lower in 8 of 28 repeated cases (by up to 1.19 eV), and to another sort of outcome in 3. On bare oxides alone, it found a lower one in 4 of 7."], "members": [{"member": "SnO₂", "note": "O* + Hhfac → O–H* + hfac*. hfac is hexafluoroacetylacetonate. Its own record lists a doubt. ", "r²SCAN+rVV10": -1.75, "HSE06-D3(BJ)": -1.47, "rev-vdW-DF2": -1.24, "RPBE": 0.4, "ωB97M-V": -1.82}, {"member": "TiO₂", "note": "O* + Hhfac → O–H* + hfac*. hfac is hexafluoroacetylacetonate. Its own record lists a doubt. ", "r²SCAN+rVV10": -1.32, "HSE06-D3(BJ)": -1.21, "rev-vdW-DF2": -0.98, "RPBE": 0.55, "ωB97M-V": -1.39}], "agreement": {"margin": 0.03, "all methods but RPBE": {"on_each_member's_sign": {"agree": 2, "disagree": 0}, "on_each_pair's_order": {"agree": 1, "disagree": 0}}, "all methods": {"on_each_member's_sign": {"agree": 0, "disagree": 2}, "on_each_pair's_order": {"agree": 1, "disagree": 0}}, "HSE06-D3(BJ) against r²SCAN+rVV10": {"on_each_member's_sign": {"agree": 2, "disagree": 0}, "on_each_pair's_order": {"agree": 1, "disagree": 0}, "mean_difference": 0.195, "mean_absolute_difference_as_percent_of_the_mean_size": 12.7, "mean_absolute_difference_in_changes_between_members_as_percent_of_their_mean_size": 39.5}, "rev-vdW-DF2 against r²SCAN+rVV10": {"on_each_member's_sign": {"agree": 2, "disagree": 0}, "on_each_pair's_order": {"agree": 1, "disagree": 0}, "mean_difference": 0.425, "mean_absolute_difference_as_percent_of_the_mean_size": 27.7, "mean_absolute_difference_in_changes_between_members_as_percent_of_their_mean_size": 39.5}, "ωB97M-V against r²SCAN+rVV10": {"on_each_member's_sign": {"agree": 2, "disagree": 0}, "on_each_pair's_order": {"agree": 1, "disagree": 0}, "mean_difference": -0.07, "mean_absolute_difference_as_percent_of_the_mean_size": 4.6, "mean_absolute_difference_in_changes_between_members_as_percent_of_their_mean_size": 0.0}, "RPBE against r²SCAN+rVV10": {"on_each_member's_sign": {"agree": 0, "disagree": 2}, "on_each_pair's_order": {"agree": 1, "disagree": 0}, "mean_difference": 2.01, "mean_absolute_difference_as_percent_of_the_mean_size": 130.9, "mean_absolute_difference_in_changes_between_members_as_percent_of_their_mean_size": 65.1}}}, {"quantity": "the reaction energy, in eV", "methods_and_checks": ["A model of a step in thermal atomic layer etching. Materials and reagents are varied systematically, so this pair needn't be a known or workable etch. A star marks what is bound to the surface. Each gas is the one written molecule, though some would condense or form dimers, as those of Al and Ga do strongly. Plane-wave PAW DFT on slabs in the DFT code, with no zero-point terms. A learned potential proposed the structures, r²SCAN+rVV10 converged them, and any other method is a single point on those. This sort of step hasn't been checked against measurements on surfaces. RPBE has no dispersion term, so can put a state that dispersion binds, as it does a large adsorbed molecule, far too high. The methods' agreement is therefore also counted without it. A search with twice the effort and another seed led DFT to a highest saddle or a product over 0.1 eV lower in 8 of 28 repeated cases (by up to 1.19 eV), and to another sort of outcome in 3. On bare oxides alone, it found a lower one in 4 of 7."], "members": [{"member": "SnO₂", "note": "O* + Hhfac → O–H* + hfac*. hfac is hexafluoroacetylacetonate. Its own record lists a doubt.", "r²SCAN+rVV10": -3.24, "HSE06-D3(BJ)": -3.05, "rev-vdW-DF2": -2.51, "RPBE": -0.92, "ωB97M-V": -3.42}, {"member": "TiO₂", "note": "O* + Hhfac → O–H* + hfac*. hfac is hexafluoroacetylacetonate. The surface after is in the lowest form that was found with the ligand on that atom, and not the path's own. The surface's own O may have changed sites or bonds in it. Its own record lists a doubt.", "r²SCAN+rVV10": -2.25, "rev-vdW-DF2": -1.78, "RPBE": -0.1, "HSE06-D3(BJ)": -2.19, "ωB97M-V": -2.34}], "agreement": {"margin": 0.03, "all methods but RPBE": {"on_each_member's_sign": {"agree": 2, "disagree": 0}, "on_each_pair's_order": {"agree": 1, "disagree": 0}}, "all methods": {"on_each_member's_sign": {"agree": 2, "disagree": 0}, "on_each_pair's_order": {"agree": 1, "disagree": 0}}, "HSE06-D3(BJ) against r²SCAN+rVV10": {"on_each_member's_sign": {"agree": 2, "disagree": 0}, "on_each_pair's_order": {"agree": 1, "disagree": 0}, "mean_difference": 0.125, "mean_absolute_difference_as_percent_of_the_mean_size": 4.6, "mean_absolute_difference_in_changes_between_members_as_percent_of_their_mean_size": 13.1}, "rev-vdW-DF2 against r²SCAN+rVV10": {"on_each_member's_sign": {"agree": 2, "disagree": 0}, "on_each_pair's_order": {"agree": 1, "disagree": 0}, "mean_difference": 0.6, "mean_absolute_difference_as_percent_of_the_mean_size": 21.9, "mean_absolute_difference_in_changes_between_members_as_percent_of_their_mean_size": 26.3}, "ωB97M-V against r²SCAN+rVV10": {"on_each_member's_sign": {"agree": 2, "disagree": 0}, "on_each_pair's_order": {"agree": 1, "disagree": 0}, "mean_difference": -0.135, "mean_absolute_difference_as_percent_of_the_mean_size": 4.9, "mean_absolute_difference_in_changes_between_members_as_percent_of_their_mean_size": 9.1}, "RPBE against r²SCAN+rVV10": {"on_each_member's_sign": {"agree": 2, "disagree": 0}, "on_each_pair's_order": {"agree": 1, "disagree": 0}, "mean_difference": 2.24, "mean_absolute_difference_as_percent_of_the_mean_size": 81.4, "mean_absolute_difference_in_changes_between_members_as_percent_of_their_mean_size": 17.2}}}]}